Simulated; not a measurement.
{"series": "Adsorption of the fluorocarbons on bare GaN(10-10)", "what_changes": "the carbon frame", "about": "These values are gathered from the members' own records, and the series may have further members that aren't given here. A pair of members is compared in the methods that have both. The methods disagree on it if two put it in opposite orders, each by more than any stated margin, and it's otherwise too close to tell if one is within that margin. Signs are counted likewise. A percentage is null where the mean size is within the margin. Agreement between methods doesn't show that they're right.", "quantities": [{"quantity": "adsorption energy, in eV", "methods_and_checks": ["Plane-wave PAW DFT, with one adsorbate in a periodic slab's cell. A learned potential proposed the poses, r²SCAN+rVV10 relaxed the best, and the other functionals took its lowest structure, which they relaxed again on metals and left as it was elsewhere, so another form may be lower in them. Each value is for the lowest structure found in which the adsorbate stays whole, counted from the clean slab and the free adsorbate, and is negative for binding. A member that reacted in every start, or in effect in its lowest structure, is missing. Reactions weren't searched for and no barrier was calculated, so a member with no remark on a lower product may be only metastable too. Members can also differ in their cell, as each one's coverage shows, and unlike surfaces in their slab's thickness and in how fully they're ended."], "members": [{"member": "CF4", "note": "1.0 per nm²; no bond to the surface; its class is unchecked against measurements", "r²SCAN+rVV10": -0.32, "rev-vdW-DF2": -0.2, "RPBE-D3": -0.15, "HSE06-D3": -0.23, "ωB97M-V": -0.32}, {"member": "C4F6", "note": "1.0 per nm²; C bonded to the surface's N at 1.43 Å; its class is unchecked against measurements", "r²SCAN+rVV10": -3.56, "rev-vdW-DF2": -3.06, "RPBE-D3": -2.59, "HSE06-D3": -3.52, "ωB97M-V": -3.76}, {"member": "C4F8", "note": "1.0 per nm²; no bond to the surface; its class is unchecked against measurements", "r²SCAN+rVV10": -0.55, "rev-vdW-DF2": -0.38, "RPBE-D3": -0.33, "HSE06-D3": -0.45, "ωB97M-V": -0.58}], "agreement": {"margin": 0.05, "all methods": {"on_each_member's_sign": {"agree": 3, "disagree": 0}, "on_each_pair's_order": {"agree": 3, "disagree": 0}}, "rev-vdW-DF2 against r²SCAN+rVV10": {"on_each_member's_sign": {"agree": 3, "disagree": 0}, "on_each_pair's_order": {"agree": 3, "disagree": 0}, "mean_difference": 0.263, "mean_absolute_difference_as_percent_of_the_mean_size": 17.8, "mean_absolute_difference_in_changes_between_members_as_percent_of_their_mean_size": 11.7}, "RPBE-D3 against r²SCAN+rVV10": {"on_each_member's_sign": {"agree": 3, "disagree": 0}, "on_each_pair's_order": {"agree": 3, "disagree": 0}, "mean_difference": 0.453, "mean_absolute_difference_as_percent_of_the_mean_size": 30.7, "mean_absolute_difference_in_changes_between_members_as_percent_of_their_mean_size": 24.7}, "HSE06-D3 against r²SCAN+rVV10": {"on_each_member's_sign": {"agree": 3, "disagree": 0}, "on_each_pair's_order": {"agree": 3, "disagree": 0}, "mean_difference": 0.0767, "mean_absolute_difference_as_percent_of_the_mean_size": 5.2, "mean_absolute_difference_in_changes_between_members_as_percent_of_their_mean_size": 1.9}, "ωB97M-V against r²SCAN+rVV10": {"on_each_member's_sign": {"agree": 3, "disagree": 0}, "on_each_pair's_order": {"agree": 3, "disagree": 0}, "mean_difference": -0.0767, "mean_absolute_difference_as_percent_of_the_mean_size": 5.2, "mean_absolute_difference_in_changes_between_members_as_percent_of_their_mean_size": 6.2}}}]}